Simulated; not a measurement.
{"series": "Local modes of Al_Zn–Cu_Zn in wurtzite ZnO, by charge", "what_changes": "the charge", "about": "These values are gathered from the members' own records, and the series may have further members that aren't given here. A pair of members is compared in the methods that have both. The methods disagree on it if two put it in opposite orders, each by more than any stated margin, and it's otherwise too close to tell if one is within that margin. Signs are counted likewise. A percentage is null where the mean size is within the margin. Agreement between methods doesn't show that they're right.", "quantities": [{"quantity": "the harmonic wavenumber of the highest local vibrational mode of the defect's light atoms and their neighbours, in cm⁻¹", "methods_and_checks": ["Plane-wave PAW DFT in VASP, by finite displacements, in cells of 64 to 224 sites. Each method relaxes the defect itself, on one fixed lattice. A mode counts as local only outside the host's phonon bands, so a defect with none may still vibrate faster than one whose mode lies in a gap between them. Another method's value is for the mode that is highest in r²SCAN, though it may not be that method's own highest. It's r²SCAN's value times their ratio, which may be from a smaller cell or fewer k-points. A small v is a vacancy. For modes of heavier atoms, r²SCAN passed a check against 45 measured lines in semiconductors, with none in an oxide. It found no mode for one. Its harmonic values of the rest were 2.0% off on average and 9% at worst, and its changes between defects in one host were 8% off, with the right sign in 269 of the 270 that were over 3%. HSE06 was about 2% off, and PBEsol and RPBE 3 to 4% too low."], "members": [{"member": "0", "note": "In r²SCAN it lies 30% above the host's phonon bands. The light atom with the largest share is Al (36%), which is nearest to O at 1.75 Å and O at 1.79 Å. Its form may be metastable in r²SCAN.", "r²SCAN": 759.0, "HSE06": 769.0, "PBEsol": 732.0, "RPBE": 745.0}, {"member": "+1", "note": "In r²SCAN it lies 23% above the host's phonon bands. The light atom with the largest share is Al (37%), which is nearest to O at 1.77 Å and O at 1.79 Å.", "r²SCAN": 716.0, "HSE06": 714.0, "PBEsol": 694.0, "RPBE": 714.0}], "agreement": {"margin": 10.0, "all methods": {"on_each_member's_sign": {"agree": 2, "disagree": 0}, "on_each_pair's_order": {"agree": 1, "disagree": 0}}, "HSE06 against r²SCAN": {"on_each_member's_sign": {"agree": 2, "disagree": 0}, "on_each_pair's_order": {"agree": 1, "disagree": 0}, "mean_difference": 4.0, "mean_absolute_difference_as_percent_of_the_mean_size": 0.8, "mean_absolute_difference_in_changes_between_members_as_percent_of_their_mean_size": 27.9}, "PBEsol against r²SCAN": {"on_each_member's_sign": {"agree": 2, "disagree": 0}, "on_each_pair's_order": {"agree": 1, "disagree": 0}, "mean_difference": -24.5, "mean_absolute_difference_as_percent_of_the_mean_size": 3.3, "mean_absolute_difference_in_changes_between_members_as_percent_of_their_mean_size": 11.6}, "RPBE against r²SCAN": {"on_each_member's_sign": {"agree": 2, "disagree": 0}, "on_each_pair's_order": {"agree": 1, "disagree": 0}, "mean_difference": -8.0, "mean_absolute_difference_as_percent_of_the_mean_size": 1.1, "mean_absolute_difference_in_changes_between_members_as_percent_of_their_mean_size": 27.9}}}]}